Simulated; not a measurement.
{"reaction": "Zn(C2H5)2 + Si2H6 → Zn(C2H5)(SiH3) + SiH3CH2CH3", "what": "Silylation in the gas: C2H5 on Zn changes places with SiH3 on the Si of Si2H6.", "about": "One reaction of two uncharged molecules in the gas. The first is a precursor for atomic layer or chemical vapour deposition, a fragment of one or the product of its earlier exchanges, and the other a co-reactant, etchant, by-product or radical that it may meet. Such reactions run where doses overlap, and are only analogues of those on a surface. The reaction was listed by rule, so the same pair may react faster in another way, and its molecules may never have been made. Each is taken as a monomer, though some, such as BH3 and many of Al's, dimerise. Formulas show which atoms are joined, and no multiple bonds.", "method": {"program": "PySCF 2.15.1, in Gaussian basis sets with density fitting. Elements beyond Kr have scalar-relativistic core potentials, and lighter ones no relativity.", "search": "The learned potential OrbMol-v2 searched each molecule's shapes, conformers and spins. It sought the path from random guesses with the bonds half made, and by drawing the free molecules together, and followed each saddle down on both sides. Isomers of one complex are taken to interconvert freely.", "structures": "The lowest few forms of each molecule and the lowest path's saddles were relaxed in ωB97X-D3(BJ), in def2-TZVP with def2-SVP on C and H. So were that path's intermediates, and the reactants' complex and the deepest one where the potential binds them by over 34 kJ/mol, in one whole spin. That functional also gave the harmonic vibrations (by finite differences), the dipoles, the Mayer bond orders and the Hirshfeld charges, whose free atoms are spherical, spin-restricted Hartree–Fock ones.", "energies": "Single points on those structures in def2-TZVPD, with no counterpoise correction. ωB97M-V is the main method, and each molecule has the spin that is lowest in it. Open shells are unrestricted, and so is a singlet saddle, pair's complex or molecule with a partly filled d shell, where ωB97X-D3(BJ) finds that lower. Those states were tested for stability only in that functional, from which the others start. The d⁰ molecules of Cr, Ru and Os were tested too, unless a doubt says otherwise, but are taken as open shells only where all four functionals prefer that by 8 kJ/mol or more, since exact exchange favours it. Other singlet molecules are restricted and untested. r²SCAN has no exact exchange, and usually puts barriers too low. Spin–orbit coupling is left out, but for the levels of free O, OH and halogen atoms, which are from separate first-order PBE0 runs in our DFT code.", "CCSD(T)": "On restricted Hartree–Fock orbitals with a frozen core, in def2-TZVPP, plus MP2's change on going to def2-QZVPP. It isn't extrapolated to a complete basis. Transition metals' outer s and p shells, and the d shells of Ga to Br and In to I, are correlated in these valence bases with no counterpoise correction, which overbinds their saddles and complexes (by up to 26 kJ/mol, or 39%, in a few tests in MP2).", "thermal_terms": "Ideal gases at 1 bar, of rigid rotors with unscaled harmonic vibrations, each in one conformer. The entropy of modes under about 100 cm⁻¹ is damped by Grimme's formula. All the methods share these terms.", "rates": "Transition-state theory from the free reactants over each saddle, with Eckart's tunnelling. That is in series with their meeting, as hard spheres 5 Å across, and with the products' parting, by detailed balance with such a meeting (or for a single product, with its falling apart at kT/h). They're forward rates, in the limit of high pressure, with any complex in a steady state. An error of 10 kJ/mol changes one eightfold at 300 °C. The shared entropies' error can be tenfold too, and isn't in the spread."}, "known_errors": ["Against measurements on small molecules, ωB97M-V missed three of our five marks. Its reaction enthalpies are off by 7 kJ/mol on average (8%) in 27 cases with no transition metal, which passed, and by 20 (24%) in 14 with one, which missed. Its 16 rates of abstraction are off threefold on average, which passed. Its 12 other rates are off twentyfold, and their changes between like cases by 106%, which missed. The worst are its only two of transition metals: Ti(NMe2)4 with NH3 is ten million times too slow, for no known reason, and Fe(CO)4 with H2, which changes spin, 20,000 times too fast. Its 20 activation energies are off by 7 kJ/mol (42%), which missed. In that order CCSD(T), which lacks that Ti case, is off by 6%, 16%, elevenfold, eightfold and 21%. Four more cases have no calculated rate. Nearly all the rates are of silanes and germanes, and none is of Mo, W, Ru, Rh or Ir, nor of an exchange between centres, a silylation, an addition to an oxo or a transfer of O.", "In 47 random cases with a rate, most of them small, a separate search from other random starts gave one over ten times higher in 1 (2%), by 300,000 times, and over ten times lower in 2.", "DFT refines only the potential's lowest saddle for a stage, unless that fails. "], "molecules": {"Zn(C2H5)2": {"spin": "singlet", "reacting_bonds": ["Zn–C 1.96 Å, order 0.97"], "charges_e": ["Zn +0.48"], "dipole_D": 0.13, "symmetry_number": 2}, "Si2H6": {"spin": "singlet", "reacting_bonds": ["Si–Si 2.33 Å, order 0.95"], "charges_e": ["Si +0.20"], "dipole_D": 0.0, "symmetry_number": 6}, "Zn(C2H5)(SiH3)": {"spin": "singlet", "reacting_bonds": ["Zn–Si 2.36 Å, order 0.93"], "charges_e": ["Zn +0.41"], "dipole_D": 1.03, "symmetry_number": 1}, "SiH3CH2CH3": {"spin": "singlet", "reacting_bonds": ["Si–C 1.87 Å, order 1.06"], "charges_e": ["Si +0.30"], "dipole_D": 0.87, "symmetry_number": 1}}, "reaction_enthalpy_at_298_K_kJ_mol": {"ωB97M-V": -47.7, "PW6B95-D3(BJ)": -43.7, "PBE0-D3(BJ)": -41.9, "r²SCAN-D4": -40.5, "CCSD(T)": -35.2, "range": "12.5 kJ/mol, 30% of their mean size", "signs": "agree"}, "of_which_zero_point_kJ_mol": 2.5, "reaction_entropy_at_298_K_J_mol_K": 13.4, "ωB97M-V_reaction_free_energy_at_1_bar_kJ_mol": {"100 °C": -52.7, "200 °C": -53.9, "300 °C": -55.1, "400 °C": -56.3}, "paths": [{"whole_spin": "singlet", "tries": 176, "path": "The lowest found. A lower one may exist.", "stages": [{"saddle_between": "the reactants' complex and the products' complex, by descents in DFT", "imaginary_mode_cm-1": "212i", "enthalpy_over_the_free_reactants_at_298_K_kJ_mol": {"ωB97M-V": 133.9, "PW6B95-D3(BJ)": 124.9, "PBE0-D3(BJ)": 120.4, "r²SCAN-D4": 112.9, "CCSD(T)": 137.0, "range": "24.1 kJ/mol, 19% of their mean size", "signs": "agree"}, "of_which_zero_point_kJ_mol": 7.2, "entropy_at_298_K_J_mol_K": -176.5, "parting": ["Zn–C 2.13 Å, order 0.51", "Si–Si 2.68 Å, order 0.45"], "forming": ["Zn–Si 2.46 Å, order 0.57", "Si–C 2.28 Å, order 0.47"], "other_bonds_between_the_two": ["Zn–Si 2.42 Å, order 0.42"], "charge_on_the_first_reactants_atoms_e": 0.1, "structure_Å": "Zn 0.00 0.00 0.00; C -1.49 -0.39 1.47; H -2.42 -0.96 1.61; H -1.82 0.65 1.38; C -0.56 -0.59 2.68; H -0.27 -1.65 2.78; H 0.36 0.00 2.60; H -1.05 -0.29 3.62; C 0.72 1.82 -0.07; H 0.77 2.20 0.97; H -0.04 2.45 -0.57; C 2.08 1.98 -0.77; H 2.87 1.40 -0.26; H 2.42 3.04 -0.79; H 2.05 1.64 -1.81; Si 1.14 -1.87 -1.11; H 1.27 -3.23 -0.53; H 2.48 -1.22 -0.94; H 0.85 -1.94 -2.56; Si -1.35 -2.01 -0.14; H -2.65 -1.49 -0.65; H -1.35 -2.94 1.02; H -1.02 -2.95 -1.28"}]}], "rates": {"°C": [100, 200, 300, 400], "log10_rate_constant_cm3_per_molecule_and_s": {"ωB97M-V": [-34.4, -30.3, -27.6, -25.7], "PW6B95-D3(BJ)": [-33.2, -29.3, -26.8, -25.0], "PBE0-D3(BJ)": [-32.5, -28.8, -26.4, -24.6], "r²SCAN-D4": [-31.5, -28.0, -25.7, -24.0], "CCSD(T)": [-34.8, -30.6, -27.9, -25.9], "range": [3.3, 2.6, 2.2, 1.9]}, "ωB97M-V_log10_chance_per_collision": [-24.9, -20.9, -18.2, -16.3], "ωB97M-V_limited_at_300_°C_by": "a saddle", "ωB97M-V_tunnelling_factor_at_the_highest_saddle": [1.0, 1.0, 1.0, 1.0]}, "run_times": ["search over shapes, conformers and spins, with the learned potential OrbMol-v2, 4 runs (8 to 15 atoms): 14 to 30 s each on 4 vCPUs (AMD EPYC, Intel Xeon).", "ωB97X-D3(BJ) relaxations and vibrations, and single points in four functionals, in PySCF, 2 runs (12 to 15 atoms): 197 to 303 s each on 8 vCPUs (AMD EPYC).", "ωB97X-D3(BJ) relaxations and vibrations, and single points in four functionals, in PySCF, 2 runs (8 to 11 atoms): 60 to 109 s each on 4 vCPUs (AMD EPYC).", "search for a reaction's path, with the learned potential OrbMol-v2, 2 runs (23 atoms): 922 to 968 s each on 16 vCPUs (AMD EPYC).", "ωB97X-D3(BJ) saddle search and vibrations, and single points in four functionals, in PySCF (23 atoms): 3,053 s on 8 vCPUs (AMD EPYC).", "CCSD(T) in a triple-zeta basis, and MP2 in that and a quadruple-zeta one, in PySCF (23 atoms): 9,262 s on 32 vCPUs (Intel Xeon).", "CCSD(T) in a triple-zeta basis, and MP2 in that and a quadruple-zeta one, in PySCF, 2 runs (12 to 15 atoms): 635 to 1,568 s each on 16 vCPUs (AMD EPYC).", "CCSD(T) in a triple-zeta basis, and MP2 in that and a quadruple-zeta one, in PySCF (8 atoms): 59 s on 4 vCPUs (AMD EPYC).", "CCSD(T) in a triple-zeta basis, and MP2 in that and a quadruple-zeta one, in PySCF (11 atoms): 120 s on 8 vCPUs (AMD EPYC)."]}